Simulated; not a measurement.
{"material": "amorphous As₃₆Ge₁₃Te₅₁", "family": "chalcogenide glasses", "design": {"Ge": 13, "As": 36, "Sb": 0, "Si": 0, "Ga": 0, "chalcogens": {"Te": 100}}, "nominal_atomic_percent": {"As": 36, "Ge": 13, "Te": 51.0}, "method": "One small cell of this glass, which a learned potential quenched from the melt. r²SCAN-D3 in the DFT code relaxed the atoms without spin, in a cell whose volume the potential had set, and HSE06 was run on the result. A gap lies between a cell's highest filled and lowest empty levels at Γ. The gap without tail states leaves about four orbitals per hundred atoms out of each band. The formation energy is from the elements' crystals, with no correction. The quench is many orders of magnitude faster than any real melt's, and the glass has no hydrogen or pores, so a deposited film may be denser or lighter. This composition may crystallise or unmix when it is really melted. In tests r²SCAN-D3 lowered the potential's resting cells by 20 to 75 meV/atom, so the potential's structures are approximate.", "check_against_measurements": "None of these values has been checked against measurements.", "atoms_in_the_cell": {"As": 28, "Ge": 10, "Te": 40}, "shows_crystalline_order": false, "formation_energy_ev_per_atom": 0.095, "r2scan_gap_ev": 0.453, "r2scan_gap_without_tail_states_ev": 0.935, "hse06_gap_ev": 0.717, "hse06_gap_without_tail_states_ev": 1.224, "relaxation": {"converged": true, "steps": 20, "energy_change_ev": -2.144, "largest_force_left_ev_per_angstrom": 0.047}, "structure_from_the_learned_potential": {"cubic_cell_side_angstrom": 13.635, "positions_angstrom": {"As": [[1.506, 8.01, 11.4], [8.275, 3.531, 2.797], [3.292, 0.528, 8.408], [13.269, 7.471, 1.022], [5.708, 5.675, 8.925], [9.101, 8.003, 12.855], [1.977, 2.49, 3.212], [8.081, 9.321, 5.14], [4.47, 13.236, 5.222], [7.238, 4.561, 0.762], [13.06, 9.393, 2.612], [11.254, 2.374, 9.452], [2.583, 9.997, 0.765], [8.958, 10.282, 7.306], [5.388, 11.181, 8.245], [13.47, 4.953, 9.35], [1.034, 9.775, 6.114], [11.893, 2.768, 3.803], [2.671, 12.953, 3.48], [4.104, 1.795, 6.359], [9.127, 1.078, 9.53], [5.024, 4.957, 1.885], [10.436, 1.679, 0.55], [10.59, 3.784, 1.911], [10.566, 9.457, 2.79], [9.479, 5.01, 10.319], [3.32, 12.054, 7.074], [9.881, 10.101, 0.497]], "Ge": [[8.194, 6.806, 1.158], [0.673, 1.684, 1.211], [2.263, 3.691, 12.217], [10.899, 3.48, 7.242], [7.61, 10.589, 1.467], [2.123, 7.59, 1.166], [4.865, 9.726, 13.471], [7.004, 4.798, 6.996], [0.467, 7.354, 9.231], [12.871, 10.513, 7.69]], "Te": [[5.531, 3.454, 10.319], [8.18, 2.861, 11.35], [6.141, 8.324, 1.852], [7.586, 6.893, 10.312], [9.465, 5.64, 6.95], [2.62, 10.289, 10.68], [2.694, 6.894, 3.616], [10.718, 5.93, 12.475], [13.617, 12.155, 9.607], [0.406, 12.547, 4.727], [6.702, 2.231, 6.594], [10.046, 6.863, 2.985], [10.086, 1.777, 5.434], [3.757, 1.514, 12.419], [11.78, 8.453, 8.834], [7.692, 11.605, 3.871], [5.291, 13.307, 9.888], [9.847, 13.049, 11.451], [5.976, 6.049, 4.96], [4.442, 2.408, 2.272], [8.176, 1.115, 1.765], [5.811, 8.568, 6.255], [3.456, 10.429, 3.187], [0.818, 4.887, 3.156], [3.586, 5.786, 13.358], [12.985, 8.129, 4.929], [12.141, 0.469, 2.31], [7.429, 12.439, 7.208], [12.99, 9.041, 12.54], [6.057, 12.042, 13.615], [13.263, 4.509, 6.775], [10.986, 11.6, 6.267], [5.075, 8.899, 11.003], [2.298, 7.801, 7.446], [13.068, 0.856, 8.238], [13.462, 3.447, 13.117], [9.156, 10.603, 10.564], [12.815, 11.798, 0.302], [2.312, 4.163, 9.639], [1.683, 13.393, 13.404]]}}, "structure_relaxed_by_dft": {"cubic_cell_side_angstrom": 13.635, "positions_angstrom": {"As": [[1.474, 7.712, 11.329], [8.505, 3.635, 2.64], [3.1, 0.383, 8.352], [13.258, 7.421, 1.111], [5.928, 5.809, 8.996], [8.978, 8.267, 12.709], [2.412, 2.297, 3.019], [8.133, 9.176, 5.017], [4.472, 13.312, 5.199], [7.334, 4.578, 0.605], [12.932, 9.403, 2.639], [11.156, 2.07, 9.451], [2.352, 10.127, 0.62], [9.072, 10.046, 7.155], [5.311, 11.143, 8.272], [13.445, 4.746, 9.442], [0.844, 9.478, 6.001], [11.932, 3.009, 3.798], [2.5, 13.254, 3.65], [3.961, 1.788, 6.432], [9.058, 0.756, 9.2], [5.187, 4.948, 1.823], [10.766, 1.508, 0.579], [10.821, 3.797, 1.715], [10.474, 9.405, 2.769], [9.888, 5.538, 10.064], [3.3, 11.995, 6.953], [9.73, 10.174, 0.533]], "Ge": [[8.036, 6.941, 0.929], [1.222, 1.671, 0.8], [2.358, 3.825, 12.134], [10.913, 3.084, 7.226], [7.565, 10.703, 1.634], [2.108, 7.639, 1.089], [4.737, 9.961, 0.072], [6.957, 4.637, 7.051], [0.307, 7.155, 9.206], [12.834, 10.43, 7.648]], "Te": [[5.929, 3.93, 10.759], [8.712, 3.187, 10.737], [6.027, 8.459, 1.931], [7.909, 7.247, 9.865], [9.479, 5.283, 6.921], [2.685, 9.978, 10.675], [2.848, 7.195, 3.555], [10.513, 6.116, 12.651], [13.535, 11.983, 9.668], [0.571, 13.433, 5.356], [6.57, 2.076, 6.754], [9.919, 6.815, 2.732], [10.202, 1.621, 5.205], [3.557, 1.652, 12.637], [11.703, 8.409, 8.882], [7.586, 11.562, 4.1], [5.024, 13.061, 10.035], [9.712, 12.78, 11.053], [5.726, 5.865, 5.12], [4.906, 2.385, 2.292], [8.47, 1.09, 1.822], [5.889, 8.382, 6.23], [2.762, 10.483, 3.214], [1.502, 4.755, 3.626], [3.789, 5.889, 13.298], [12.686, 7.943, 4.87], [12.512, 0.714, 2.422], [7.547, 12.181, 7.32], [13.082, 8.847, 12.516], [5.874, 12.287, 0.437], [13.26, 4.22, 6.868], [10.993, 11.593, 6.215], [5.143, 8.9, 11.339], [2.073, 7.624, 7.348], [13.543, 0.869, 8.594], [0.042, 3.782, 13.262], [7.567, 11.083, 10.906], [12.465, 11.935, 0.386], [2.41, 4.307, 9.578], [1.154, 13.121, 12.994]]}}, "run_times": ["a learned potential's quench at 0.5 K/ps in LAMMPS, 4 melts to a run, 4 runs (400 atoms): 5,822 to 5,926 s each on 4 vCPUs (AMD EPYC).", "a learned potential's quench of 6 small cells in LAMMPS (78 atoms): 181 s on 4 vCPUs (AMD EPYC).", "r²SCAN-D3 relaxation, 6 runs (78 to 83 atoms): 235 to 679 s each on 16 vCPUs (Intel Xeon).", "r²SCAN-D3 single point, 6 runs (78 to 83 atoms): 12 to 25 s each on 16 vCPUs (Intel Xeon).", "HSE06 single point, 6 runs (78 to 83 atoms): 36 to 82 s each on 16 vCPUs (Intel Xeon)."]}